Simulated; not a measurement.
{"formula": "KBiTiO4", "space_group": "P2_1/c", "property": "orbital make-up of the electronic states", "method": {"name": "r²SCAN, with Löwdin's projections of the states", "program": "our DFT code", "known_error": "In our tests on 61 crystals, our DFT code and VASP agreed within 0.05 eV on a centre and 1 point on a share nine times in ten, but another choice of orbitals often changes a share by 10 to 60% of itself, and typically moves a centre by 0.1 eV, or by 0.3 for an early metal's d and 0.7 for a metal's p."}, "notes": ["Our DFT code projects the states on free atoms' orbitals, made orthogonal by Löwdin's method, and our own script averages over energy, so counts and shares are approximate.", "A shell's centre is the mean energy of the middle 80% of its filled states, over all its element's atoms, and its marks are the means around their 10% and 90% points. Its count includes its share of the bonds, so a formally empty shell has one too.", "What a shell has below the lowest energy that is counted, as in the 2s bands of N, O and F, is left out, so its count can be short.", "Energies are from the valence-band top, and states are counted down to −12 eV, or −17 for K 3p and Bi 6s. A shell may have gaps between its marks, so its centre is a mean and needn't be a level. Weight in a distant band can pull a mark far out, and the centre too.", "The shares of the highest filled and the lowest empty state are means over any states that are degenerate with them. Those within 0.3 eV can differ, since a flatter band nearby can outweigh that state.", "The rest of the states lies in shells that aren't named, such as most elements' outer s, or in no orbital, as between the atoms. Most metals' empty p shells aren't projected on, so their neighbours' counts and shares take in part of that weight.", "These states are calculated without spin–orbit coupling, which would split Bi 6p."], "values": {"filled_shells": {"K 3p": {"electrons_per_atom": 5.9, "centre_eV": -12.06, "lower_mark_eV": -12.2, "upper_mark_eV": -11.9}, "Bi 6s": {"electrons_per_atom": 1.8, "centre_eV": -8.04, "lower_mark_eV": -9.7, "upper_mark_eV": -0.7}, "Bi 6p": {"electrons_per_atom": 1.3, "centre_eV": -3.43, "lower_mark_eV": -4.7, "upper_mark_eV": -1.2}, "Ti 3d": {"electrons_per_atom": 2.0, "centre_eV": -3.0, "lower_mark_eV": -4.4, "upper_mark_eV": -1.6}, "O 2p": {"electrons_per_atom": 5.0, "centre_eV": -2.29, "lower_mark_eV": -4.2, "upper_mark_eV": -0.7}}, "shares_within_0.3_eV_of_the_valence_band_top_percent": {"O 2p": 80, "Bi 6s": 12, "Bi 6p": 4, "Ti 3d": 2, "the rest": 2}, "shares_within_0.3_eV_of_the_conduction_band_bottom_percent": {"Ti 3d": 93, "O 2p": 5, "Bi 6p": 1, "the rest": 1}, "shares_of_the_highest_filled_state_percent": {"O 2p": 74, "Bi 6s": 17, "Bi 6p": 6, "Ti 3d": 1, "the rest": 2}, "shares_of_the_lowest_empty_state_percent": {"Ti 3d": 97, "O 2p": 2, "the rest": 1}}, "structure": {"cell": {"a": 13.533, "b": 5.476, "c": 5.477, "beta": 90.41}, "sites": [["K", "4e", 0.0939, 0.0096, 0.2521], ["Bi", "4e", 0.3931, 0.0334, 0.2082], ["Ti", "4e", 0.2379, 0.5104, 0.2545], ["O", "4e", 0.1101, 0.5127, 0.2527], ["O", "4e", 0.2645, 0.2379, 0.0328], ["O", "4e", 0.271, 0.7493, 0.0116], ["O", "4e", 0.4311, 0.078, 0.8183]], "relaxed_in": "r²SCAN", "starting_structure": "a guess, made by putting other elements into another crystal's structure, and relaxing or resizing it with learned potentials"}, "ground_state": {"method": "r²SCAN", "program": "our DFT code", "energy_above_hull_meV_per_atom": 1, "magnetic_order": "none"}, "notes_on_the_results": {"notes": ["The highest energy at which K 3p holds most of the states is −11.91 eV, and the next band begins 2.20 eV above that.", "The remaining notes are on the crystal's structure and ground state.", "Without spin–orbit coupling, a wide gap in r²SCAN of an oxide of Bi is typically within about 10% of the measured edge of absorption."]}, "run_times": {"this_property": ["Our DFT code, r²SCAN single point with density of states (28 atoms, 75 k-points, 400-point k-mesh for the density of states): 93 s on 16 vCPUs (Intel Xeon)."]}}